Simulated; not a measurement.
{"material": "Pm-3m YB₆(111) on P-31m CaSb₂O₆(11-20)", "family": "metals on semiconductors and insulators", "design": {"substrate": "CaSb2O6", "film": "YB6", "fit": 1}, "method": "One abrupt interface between two stoichiometric slabs in vacuum, at 0 K, with the film strained to the substrate. Indices are on the axes of each space group's standard setting. Each crystal was relaxed beforehand in r²SCAN+rVV10 in VASP. The learned potential PET-MAD ranked its faces and endings, and with D3 chose the arrangement, and but for magnetic metals and some other magnets set the film's thinning and inner displacements and each slab's far face, which DFT holds as they are. r²SCAN+rVV10 in our DFT code (PAW, 480 eV, dipole correction) relaxed up to 6 Å on each side of the interface, and the same atoms of each slab alone, for up to three pairs of endings. The values are those of the pair with the highest work of separation less the cost of its two cuts, which is the potential's less what the bare slabs gain in DFT. Band edges are those of the unstrained bulk crystals in HSE06, plus any spin–orbit shift from r²SCAN in VASP, lined up by the atoms' potentials in each slab's middle, and followed to the interface along any field there.", "check_against_measurements": {"summary": "The barriers were compared with published measurements on 249 pairs, whatever face was measured and with a pair's two barriers related by its measured gap, and were 0.45 eV off for electrons and 0.53 for holes (root mean square), with the largest misses on wide gaps. Their differences between two substrates under one metal beat predicting none, though for electrons only narrowly without the gaps of over 5 eV, but those between two metals on one substrate didn't: they were 0.44 eV off against 0.38, though 70% of those measured at 0.2 eV or more had the right sign. The works were compared with those of 62 pairs, mostly from liquid drops on ceramics or glass and then raised by 28% (the median by which the solid metals' calculated surface energies exceed their liquids' measured surface tensions), and were 0.76 J/m² too high on average, most of all on nitrides, SiC and diamond, and their differences were worse than predicting none (1.04 against 0.54 J/m²). The dipole is unchecked. Where two metals' barriers were calculated to differ by 0.65 eV or more, the measured difference was typically a third of that, so a ranking of metals is the calculation's, and may not hold in real contacts. The 25 electron barriers that were calculated at 0.6 eV or less, with 1.5 eV or more for holes, were 0.5 eV too low on average. About a fifth of the library was added after this comparison: most of its magnets, ordered alloys and semimetals, every crystal of over 24 atoms, and those with Pr, Nd or a noble gas. Eleven electron barriers with those metals, seven of them Cr's, were then 0.77 eV off, or 0.43 without Cr on BN, which was 2.2 eV too low. Three more were stopped unfinished.", "properties": {"electron barrier": {"bar": "missed, with an error in a change of substrate of 0.63 eV, against a bar of 0.40 and 1.31 for predicting no change", "least_change_taken_as_resolved": "0.65 eV"}, "hole barrier": {"bar": "missed, with an error in a change of substrate of 0.80 eV, against a bar of 0.40 and 1.71 for predicting no change", "least_change_taken_as_resolved": "0.8 eV"}}, "failed": {"a barrier's change between two metals on one substrate": "an error of 0.44 eV, against a bar of 0.40 and 0.38 for predicting no change", "work of separation": "an error in a change of 1.04 J/m², against a bar of 0.45 and 0.54 for predicting no change"}}, "known_limit": "Against measurements of liquid metals on crystals with a gap, this method's works of separation did worse than predicting no change. They are those of ideal, clean faces, and can be many times the measured ones, above all on diamond, SiC and nitrides.", "warnings": ["Nothing tests how far the two crystals would react in time, or whether this interface could be grown. Other faces, endings or oxygen contents can give very different values."], "substrate": {"formula": "CaSb2O6", "space_group": "P-31m", "lattice_lengths_A": [5.253, 5.253, 4.989], "face": "(11-20)", "cells_in_the_ending": 1, "outer_planes_before_relaxing": "O₃, CaSb₂ at 1.0 Å, O₃ at 1.8 Å, O₃ at 2.7 Å", "on_the_relaxed_bare_face": "each element's outermost atom lies at a depth of 0.0 Å for O, 0.9 Å for Ca and 1.0 Å for Sb", "hse06_gap_eV": 4.8, "r2scan_rvv10_gap_without_spin_orbit_coupling_eV": 3.64, "spin_orbit_coupling_included": true, "bare_ionisation_energy_eV": 9.18, "bare_electron_affinity_eV": 4.38}, "film": {"formula": "YB6", "space_group": "Pm-3m", "lattice_lengths_A": [4.086, 4.086, 4.086], "face": "(111)", "cells_in_the_ending": 1, "outer_planes_before_relaxing": "B₃, Y at 0.5 Å, B₃ at 0.9 Å, B₃ at 2.4 Å", "on_the_relaxed_bare_face": "each element's outermost atom lies at a depth of 0.0 Å for B and 0.6 Å for Y", "note": "The lattice lengths are the unstrained crystal's, and the bare levels the strained film's.", "bare_work_function_eV": 4.02}, "fit": "3 cells of YB₆(111) on 2 of CaSb₂O₆(11-20), with [11-2] along [0001], in 90.8 Å² and 231 atoms; the film is strained by +5.0% and −0.3% in the plane and −2.0% along its normal", "values": {"electron_barrier_eV": 1.54, "hole_barrier_eV": 3.26, "work_of_separation_J_per_m2": 2.34, "shortest_distance_across_A": 1.38, "interface_dipole_eV": -1.9}, "standard_errors": {}, "definitions": {"electron_barrier_eV": "The substrate's conduction edge less the Fermi level.", "hole_barrier_eV": "The Fermi level less the substrate's valence edge.", "work_of_separation_J_per_m2": "The energy to part the interface into two relaxed slabs, with the film still strained.", "shortest_distance_across_A": "The shortest distance between an atom of the substrate and one of the film.", "interface_dipole_eV": "How far joining raises the film's levels against the substrate's, from where a common vacuum level puts them."}, "search": ["the learned potential PET-MAD, with D3's dispersion, relaxed 32 placings, and has a work of separation of 2.56 J/m² for this one", "CaSb₂O₆ ends, before relaxing and in one cell of its face, in O₃, CaSb₂ at 1.0 Å, O₃ at 1.8 Å, O₃ at 2.7 Å", "YB₆ ends, before relaxing and in one cell of its face, in B₃, Y at 0.5 Å, B₃ at 0.9 Å, B₃ at 2.4 Å"], "other_endings": [], "bonding": "shortest distance across 1.38 Å (B–O, the film's atom first); contacts within 1.17 times their covalent radii and 0.7 Å of both atoms' shortest: B–O 3.3 per nm² at 1.38–1.49 Å, Y–O 3.3 per nm² at 2.06–2.12 Å, B–Sb 4.4 per nm² at 2.31–2.36 Å", "structure": {"cell_A": [[-9.979, 0.0, 0.0], [-4.989, -9.098, 0.0], [0.0, 0.0, 43.2]], "symbols": "O O O Ca Sb Sb O O O O O O Ca Sb Sb O O O O O O Ca Sb Sb O O O O O O Ca Sb Sb O O O O O O Ca Sb Sb O O O O O O Ca Sb Sb O O O O O O Ca Sb Sb O O O O O O Ca Sb Sb O O O O O O Ca Sb Sb O O O O O O Ca Sb Sb O O O O O O Ca Sb Sb O O O O O O Ca Sb Sb O O O O O O Ca Sb Sb O O O O O O Ca Sb Sb O O O B B B Y B B B B B B Y B B B B B B Y B B B B B B Y B B B B B B Y B B B B B B Y B B B B B B Y B B B B B B Y B B B B B B Y B B B B B B Y B B B B B B Y B B B B B B Y B B B B B B Y B B B B B B Y B B B B B B Y B B B", "substrate_atoms": 126, "positions_from_the_learned_potential_A": [[-8.57, -7.45, 7.11], [-8.57, -1.65, 7.11], [-8.77, -4.55, 7.34], [-9.84, -0.0, 8.07], [-7.79, -3.01, 8.1], [-7.79, -6.09, 8.1], [-6.54, -4.55, 8.56], [-6.46, -1.76, 9.02], [-6.46, -7.34, 9.02], [-8.65, -2.9, 9.86], [-8.65, -6.2, 9.86], [-8.58, -0.0, 10.04], [-10.07, -4.55, 10.72], [-7.48, -7.58, 10.72], [-7.48, -1.52, 10.72], [-6.38, -0.0, 11.39], [-6.39, -6.22, 11.7], [-6.39, -2.88, 11.7], [-8.58, -7.42, 12.39], [-8.58, -1.67, 12.39], [-8.58, -4.55, 12.66], [-9.98, -0.0, 13.36], [-7.48, -3.03, 13.36], [-7.48, -6.07, 13.36], [-6.39, -4.55, 14.05], [-6.39, -1.67, 14.32], [-6.39, -7.42, 14.32], [-8.58, -2.88, 15.02], [-8.58, -6.22, 15.02], [-8.58, -0.0, 15.29], [-9.98, -4.55, 15.98], [-7.48, -7.58, 15.98], [-7.48, -1.52, 15.98], [-6.39, -0.0, 16.68], [-6.39, -6.22, 16.95], [-6.39, -2.88, 16.95], [-8.58, -7.42, 17.64], [-8.58, -1.67, 17.64], [-8.58, -4.55, 17.91], [-9.98, -0.0, 18.61], [-7.48, -3.03, 18.61], [-7.48, -6.07, 18.61], [-6.39, -4.55, 19.3], [-6.39, -1.68, 19.58], [-6.39, -7.41, 19.58], [-8.58, -2.88, 20.28], [-8.57, -6.21, 20.29], [-8.58, -0.01, 20.58], [-9.97, -4.54, 21.3], [-7.46, -7.56, 21.24], [-7.47, -1.54, 21.25], [-11.36, -9.09, 21.83], [-6.35, -6.26, 22.26], [-6.36, -2.85, 22.26], [-8.5, -7.45, 22.94], [-8.51, -1.64, 22.95], [-8.38, -4.55, 23.09], [-9.96, -9.09, 23.53], [-7.43, -2.98, 23.97], [-7.43, -6.11, 23.96], [-6.07, -4.54, 24.59], [-6.19, -1.59, 24.73], [-6.17, -7.49, 24.75], [-13.56, -7.45, 7.11], [-3.58, -1.65, 7.11], [-3.78, -4.55, 7.34], [-4.85, -0.0, 8.07], [-2.8, -3.01, 8.1], [-12.78, -6.09, 8.1], [-11.53, -4.55, 8.56], [-1.47, -1.76, 9.02], [-11.45, -7.34, 9.02], [-3.66, -2.9, 9.86], [-3.66, -6.2, 9.86], [-3.59, -0.0, 10.04], [-5.08, -4.55, 10.72], [-12.47, -7.58, 10.72], [-2.49, -1.52, 10.72], [-1.39, -0.0, 11.39], [-11.38, -6.22, 11.7], [-11.38, -2.88, 11.7], [-13.56, -7.42, 12.39], [-3.59, -1.67, 12.39], [-3.59, -4.55, 12.66], [-4.99, -0.0, 13.36], [-2.49, -3.03, 13.36], [-12.47, -6.07, 13.36], [-11.38, -4.55, 14.05], [-1.4, -1.67, 14.32], [-11.38, -7.42, 14.32], [-3.59, -2.88, 15.02], [-3.59, -6.22, 15.02], [-3.59, -0.0, 15.29], [-4.99, -4.55, 15.98], [-12.47, -7.58, 15.98], [-2.49, -1.52, 15.98], [-1.4, -0.0, 16.68], [-11.38, -6.22, 16.95], [-11.38, -2.88, 16.95], [-13.56, -7.42, 17.64], [-3.59, -1.67, 17.64], [-3.59, -4.55, 17.91], [-4.99, -0.0, 18.61], [-2.49, -3.03, 18.61], [-12.47, -6.07, 18.61], [-11.38, -4.55, 19.3], [-1.39, -1.69, 19.58], [-11.38, -7.41, 19.58], [-3.59, -2.88, 20.28], [-3.59, -6.21, 20.28], [-8.58, -9.09, 20.57], [-4.99, -4.55, 21.28], [-12.47, -7.56, 21.23], [-2.49, -1.54, 21.23], [-1.38, -0.01, 21.84], [-11.4, -6.22, 22.26], [-11.41, -2.87, 22.29], [-13.51, -7.49, 22.91], [-3.56, -1.62, 22.88], [-3.51, -4.56, 23.23], [-14.95, -9.1, 23.55], [-2.54, -2.96, 23.97], [-12.47, -6.13, 23.97], [-11.3, -4.52, 24.69], [-1.05, -1.68, 24.75], [-10.96, -7.36, 24.72], [-5.03, -8.43, 36.07], [-10.03, -3.78, 36.09], [-6.43, -1.57, 36.06], [-7.3, -4.25, 35.55], [-9.4, -0.69, 35.44], [-9.42, -2.41, 35.45], [-7.91, -1.54, 35.4], [-8.45, -2.39, 33.93], [-8.45, -0.63, 33.98], [-9.94, -1.51, 33.99], [-5.65, -1.19, 33.45], [-7.84, -3.64, 33.06], [-7.84, -5.43, 33.1], [-6.31, -4.54, 33.06], [-6.85, -5.43, 31.65], [-6.84, -3.66, 31.65], [-8.35, -4.55, 31.68], [-9.03, -1.24, 31.23], [-6.23, -6.69, 30.8], [-6.23, -2.4, 30.8], [-9.72, -4.53, 30.78], [-5.22, -8.46, 29.4], [-10.24, -3.65, 29.37], [-6.75, -1.51, 29.4], [-7.35, -4.21, 28.76], [-9.61, -0.62, 28.53], [-9.64, -2.39, 28.5], [-8.12, -1.52, 28.48], [-8.68, -2.4, 27.03], [-8.63, -0.6, 27.06], [-10.18, -1.43, 27.12], [-5.86, -1.23, 26.72], [-8.07, -3.68, 26.1], [-8.03, -5.41, 26.11], [-6.48, -4.56, 26.01], [-5.03, -2.36, 36.07], [-5.04, -6.82, 36.09], [-11.42, -4.6, 36.06], [-12.28, -7.28, 35.55], [-4.41, -3.72, 35.44], [-4.43, -5.44, 35.45], [-2.92, -4.57, 35.4], [-3.46, -5.42, 33.93], [-3.46, -3.66, 33.98], [-4.95, -4.55, 33.99], [-10.63, -4.22, 33.45], [-12.83, -6.67, 33.06], [-12.83, -8.46, 33.1], [-11.3, -7.57, 33.06], [-11.84, -8.46, 31.65], [-11.83, -6.69, 31.65], [-13.34, -7.58, 31.68], [-4.04, -4.27, 31.23], [-6.24, -0.64, 30.8], [-11.23, -5.42, 30.8], [-4.72, -7.57, 30.8], [-5.23, -2.39, 29.36], [-5.23, -6.68, 29.41], [-11.74, -4.53, 29.36], [-12.44, -7.21, 28.89], [-4.62, -3.65, 28.47], [-4.62, -5.42, 28.51], [-3.11, -4.52, 28.42], [-3.67, -5.43, 27.01], [-3.68, -3.67, 26.99], [-5.19, -4.56, 27.08], [-10.53, -4.68, 26.64], [-13.09, -6.74, 26.13], [-12.97, -8.34, 26.37], [-11.44, -7.63, 26.04], [-10.02, -5.39, 36.07], [-5.04, -0.75, 36.09], [-6.43, -7.63, 36.06], [-2.31, -1.21, 35.55], [-9.4, -6.75, 35.44], [-9.42, -8.47, 35.45], [-7.91, -7.6, 35.4], [-8.45, -8.45, 33.93], [-8.45, -6.7, 33.98], [-9.94, -7.58, 33.99], [-5.65, -7.25, 33.45], [-2.85, -0.61, 33.06], [-2.85, -2.4, 33.1], [-1.32, -1.5, 33.06], [-1.86, -2.39, 31.65], [-1.86, -0.63, 31.65], [-3.36, -1.52, 31.68], [-9.03, -7.31, 31.23], [-11.23, -3.66, 30.78], [-6.23, -8.45, 30.82], [-4.72, -1.52, 30.78], [-10.22, -5.42, 29.38], [-5.24, -0.61, 29.41], [-6.74, -7.57, 29.4], [-2.4, -1.21, 28.93], [-9.6, -6.68, 28.51], [-9.62, -8.43, 28.56], [-8.09, -7.57, 28.48], [-8.62, -8.48, 27.07], [-8.62, -6.68, 27.05], [-10.15, -7.59, 27.13], [-5.68, -7.47, 26.74], [-3.12, -0.77, 26.35], [-3.27, -2.33, 26.08], [-1.49, -1.38, 26.03]], "relaxed_positions_A": [[-8.57, -7.45, 7.11], [-8.57, -1.65, 7.11], [-8.77, -4.55, 7.34], [-9.84, -0.0, 8.07], [-7.79, -3.01, 8.1], [-7.79, -6.09, 8.1], [-6.54, -4.55, 8.56], [-6.46, -1.76, 9.02], [-6.46, -7.34, 9.02], [-8.65, -2.9, 9.86], [-8.65, -6.2, 9.86], [-8.58, -0.0, 10.04], [-10.07, -4.55, 10.72], [-7.48, -7.58, 10.72], [-7.48, -1.52, 10.72], [-6.38, -0.0, 11.39], [-6.39, -6.22, 11.7], [-6.39, -2.88, 11.7], [-8.58, -7.42, 12.39], [-8.58, -1.67, 12.39], [-8.58, -4.55, 12.66], [-9.98, 0.0, 13.36], [-7.48, -3.03, 13.36], [-7.48, -6.07, 13.36], [-6.39, -4.55, 14.05], [-6.39, -1.67, 14.32], [-6.39, -7.42, 14.32], [-8.58, -2.88, 15.02], [-8.58, -6.22, 15.02], [-8.58, 0.0, 15.29], [-9.98, -4.55, 15.98], [-7.48, -7.58, 15.98], [-7.48, -1.52, 15.98], [-6.39, 0.0, 16.68], [-6.39, -6.22, 16.95], [-6.39, -2.88, 16.95], [-8.58, -7.42, 17.64], [-8.58, -1.67, 17.64], [-8.58, -4.55, 17.91], [-9.98, 0.0, 18.61], [-7.48, -3.03, 18.61], [-7.48, -6.07, 18.61], [-6.39, -4.55, 19.3], [-6.39, -1.68, 19.57], [-6.39, -7.41, 19.57], [-8.57, -2.87, 20.27], [-8.56, -6.21, 20.29], [-8.58, -0.01, 20.59], [-9.95, -4.52, 21.31], [-7.46, -7.55, 21.24], [-7.46, -1.54, 21.24], [-11.34, -9.09, 21.83], [-6.32, -6.28, 22.25], [-6.35, -2.84, 22.25], [-8.47, -7.45, 22.95], [-8.52, -1.66, 22.92], [-8.33, -4.56, 23.04], [-9.96, -9.07, 23.55], [-7.43, -2.99, 23.97], [-7.39, -6.11, 23.97], [-6.06, -4.52, 24.59], [-6.23, -1.56, 24.72], [-6.11, -7.47, 24.75], [-13.56, -7.45, 7.11], [-3.58, -1.65, 7.11], [-3.78, -4.55, 7.34], [-4.85, -0.0, 8.07], [-2.8, -3.01, 8.1], [-12.78, -6.09, 8.1], [-11.53, -4.55, 8.56], [-1.47, -1.76, 9.02], [-11.45, -7.34, 9.02], [-3.66, -2.9, 9.86], [-3.66, -6.2, 9.86], [-3.59, -0.0, 10.04], [-5.08, -4.55, 10.72], [-12.47, -7.58, 10.72], [-2.49, -1.52, 10.72], [-1.39, -0.0, 11.39], [-11.38, -6.22, 11.7], [-11.38, -2.88, 11.7], [-13.56, -7.42, 12.39], [-3.59, -1.67, 12.39], [-3.59, -4.55, 12.66], [-4.99, 0.0, 13.36], [-2.49, -3.03, 13.36], [-12.47, -6.07, 13.36], [-11.38, -4.55, 14.05], [-1.4, -1.67, 14.32], [-11.38, -7.42, 14.32], [-3.59, -2.88, 15.02], [-3.59, -6.22, 15.02], [-3.59, 0.0, 15.29], [-4.99, -4.55, 15.98], [-12.47, -7.58, 15.98], [-2.49, -1.52, 15.98], [-1.4, 0.0, 16.68], [-11.38, -6.22, 16.95], [-11.38, -2.88, 16.95], [-13.56, -7.42, 17.64], [-3.59, -1.67, 17.64], [-3.59, -4.55, 17.91], [-4.99, 0.0, 18.61], [-2.49, -3.03, 18.61], [-12.47, -6.07, 18.61], [-11.38, -4.55, 19.3], [-1.41, -1.68, 19.57], [-11.38, -7.42, 19.56], [-3.6, -2.88, 20.26], [-3.59, -6.22, 20.27], [-8.58, -9.07, 20.56], [-4.99, -4.54, 21.29], [-12.45, -7.57, 21.21], [-2.51, -1.52, 21.21], [-1.38, -0.01, 21.81], [-11.37, -6.23, 22.22], [-11.43, -2.85, 22.25], [-13.46, -7.5, 22.91], [-3.58, -1.61, 22.85], [-3.51, -4.58, 23.23], [-14.95, -9.08, 23.5], [-2.53, -2.95, 23.95], [-12.43, -6.12, 23.93], [-11.26, -4.5, 24.55], [-1.0, -1.68, 24.71], [-10.84, -7.23, 24.74], [-5.02, -8.41, 36.12], [-10.02, -3.77, 36.13], [-6.42, -1.55, 36.11], [-7.29, -4.23, 35.59], [-9.39, -0.67, 35.49], [-9.41, -2.39, 35.49], [-7.9, -1.52, 35.44], [-8.44, -2.37, 33.98], [-8.44, -0.62, 34.02], [-9.93, -1.5, 34.03], [-5.64, -1.17, 33.49], [-7.83, -3.63, 33.1], [-7.83, -5.42, 33.14], [-6.3, -4.52, 33.11], [-6.84, -5.41, 31.7], [-6.83, -3.65, 31.7], [-8.34, -4.53, 31.72], [-9.02, -1.22, 31.28], [-6.22, -6.67, 30.84], [-6.24, -2.38, 30.83], [-9.7, -4.5, 30.77], [-5.19, -8.42, 29.43], [-10.25, -3.62, 29.34], [-6.76, -1.51, 29.41], [-7.47, -4.42, 28.48], [-9.58, -0.57, 28.54], [-9.69, -2.33, 28.44], [-8.11, -1.49, 28.45], [-8.7, -2.35, 27.01], [-8.59, -0.54, 27.06], [-10.17, -1.29, 27.08], [-5.79, -1.33, 26.72], [-8.12, -3.66, 26.07], [-8.06, -5.44, 26.08], [-6.51, -4.52, 26.01], [-5.02, -2.35, 36.12], [-5.03, -6.8, 36.13], [-11.41, -4.59, 36.11], [-12.27, -7.26, 35.59], [-4.4, -3.7, 35.49], [-4.42, -5.43, 35.49], [-2.91, -4.56, 35.44], [-3.45, -5.4, 33.98], [-3.45, -3.65, 34.02], [-4.94, -4.53, 34.03], [-10.62, -4.2, 33.49], [-12.82, -6.66, 33.1], [-12.82, -8.45, 33.14], [-11.29, -7.55, 33.11], [-11.83, -8.44, 31.7], [-11.82, -6.68, 31.7], [-13.33, -7.57, 31.72], [-4.03, -4.26, 31.28], [-6.24, -0.61, 30.83], [-11.22, -5.4, 30.8], [-4.71, -7.55, 30.84], [-5.24, -2.37, 29.4], [-5.21, -6.65, 29.43], [-11.74, -4.52, 29.36], [-12.36, -7.5, 29.1], [-4.62, -3.63, 28.5], [-4.61, -5.4, 28.52], [-3.11, -4.49, 28.41], [-3.69, -5.41, 27.02], [-3.74, -3.64, 26.98], [-5.21, -4.54, 27.1], [-10.64, -5.02, 26.5], [-13.03, -6.68, 26.14], [-12.93, -8.32, 26.31], [-11.4, -7.63, 26.03], [-10.01, -5.38, 36.12], [-5.03, -0.74, 36.13], [-6.42, -7.62, 36.11], [-2.3, -1.2, 35.59], [-9.39, -6.74, 35.49], [-9.41, -8.46, 35.49], [-7.9, -7.59, 35.44], [-8.44, -8.44, 33.98], [-8.44, -6.68, 34.02], [-9.93, -7.56, 34.03], [-5.64, -7.24, 33.49], [-2.84, -0.59, 33.1], [-2.84, -2.38, 33.14], [-1.31, -1.49, 33.11], [-1.85, -2.38, 31.7], [-1.85, -0.61, 31.7], [-3.35, -1.5, 31.72], [-9.02, -7.29, 31.28], [-11.22, -3.63, 30.78], [-6.22, -8.44, 30.84], [-4.73, -1.5, 30.82], [-10.21, -5.4, 29.36], [-5.24, -0.6, 29.43], [-6.72, -7.54, 29.43], [-2.46, -1.31, 28.95], [-9.58, -6.69, 28.52], [-9.6, -8.43, 28.59], [-8.06, -7.58, 28.49], [-8.57, -8.53, 27.12], [-8.6, -6.71, 27.06], [-10.1, -7.66, 27.13], [-5.57, -7.43, 26.74], [-3.09, -0.79, 26.32], [-3.33, -2.35, 26.03], [-1.47, -1.23, 25.93]], "largest_force_eV_per_A": 0.175}, "run_times": ["structure search with the learned potential PET-MAD and D3 (231 atoms): 598 s on 16 vCPUs (Intel Xeon).", "r²SCAN+rVV10 potentials and edges of a bulk crystal in our DFT code (9 atoms): 4 s on 16 vCPUs (AMD EPYC).", "HSE06 band edges of a bulk crystal in our DFT code (9 atoms): 10 s on 16 vCPUs (AMD EPYC).", "r²SCAN+rVV10 relaxation of a slab in our DFT code, 3 runs (105 to 231 atoms): 103 to 979 s each on 16 vCPUs (Intel Xeon).", "r²SCAN+rVV10 single point of a slab in our DFT code, 3 runs (105 to 231 atoms): 66 to 587 s each on 16 vCPUs (Intel Xeon)."]}